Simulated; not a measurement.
{"formula": "Ba2YAlO5", "space_group": "P2_1/c", "property": "phonon spectrum", "method": {"name": "harmonic phonons by finite displacements in r²SCAN", "program": "The DFT code for the forces and phonopy 4.13 for the interpolation, with our own scripts for the force constants and sums", "known_error": "In our tests of r²SCAN on insulators without moments, the highest optical frequency at Γ, without any longitudinal shift, was typically 1.3% from the measured one (91 crystals) and the entropy at 298 K 1.2% (62), with nine in ten within about 6 and 4%, but one soft polar mode was 30% too low."}, "notes": ["The force constants are from frozen waves at 8 distinct wavevectors, on a superlattice that is at least 12 Å across.", "The LO–TO splitting is from Born charges and ε∞ found by perturbation theory with r²SCAN.", "The optical frequencies at Γ are without the shift of the longitudinal modes.", "The sums over the modes are given whether or not the crystal survives to each temperature, and leave out anharmonicity and thermal expansion.", "An instability between the calculated wavevectors could be missed, as could a weak one to a uniform strain.", "The Debye temperature is that of a Debye spectrum with the same mean frequency, and can lie far from the usual one, which rests on the sound waves.", "The dispersion's lines are in the reciprocal axes of the conventional cell, and run from Γ up to the wave that doubles the primitive cell. A point with * is interpolated, which is least sure for the lowest branches, and can make a real mode imaginary. At ζ = 0 the longitudinal modes have their shift for that direction. Only the lowest and the highest modes are listed, and … stands for the rest.", "Wavevectors q are in the reciprocal axes of the conventional cell.", "The remaining notes are on the crystal's structure and ground state.", "The gap in r²SCAN is typically 20 to 30% too narrow, by our tests."], "values": {"has_imaginary_modes": false, "highest_frequency_cm-1": 813, "optical_frequencies_at_gamma_cm-1": [44, 55, 58, 64, 65, 67, 72, 74, 78, 78, 80, 82, 82, 84, 87, 92, 94, 100, 107, 111, 118, 126, 134, 135, 136, 136, 139, 139, 146, 148, 150, 153, 156, 158, 163, 165, 166, 166, 172, 178, 182, 188, 189, 192, 199, 209, 213, 214, 219, 220, 229, 230, 231, 237, 245, 255, 265, 266, 269, 269, 274, 281, 292, 309, 314, 318, 320, 323, 333, 335, 351, 357, 382, 407, 412, 429, 431, 431, 432, 439, 440, 446, 454, 463, 469, 506, 506, 579, 625, 695, 701, 702, 703, 704, 708, 709, 711, 723, 730, 736, 737, 742, 753, 767, 789], "highest_longitudinal_frequency_at_gamma_cm-1": 810, "frequencies_at_zone_boundary_cm-1": {"q = (0, 0, 1/2)": [36, 36, 42, 42, 57, 57, 68, 68, 69, 69, 70, 70, 80, 80, 82, 82, 84, 84, 94, 94, 99, 99, 115, 115, 124, 124, 133, 133, 138, 138, 143, 143, 151, 151, 156, 156, 165, 165, 168, 168, 175, 175, 176, 176, 189, 189, 205, 205, 213, 213, 214, 214, 224, 224, 228, 228, 249, 249, 262, 262, 269, 269, 275, 275, 295, 295, 318, 318, 325, 325, 331, 331, 347, 347, 376, 376, 409, 409, 429, 429, 434, 434, 444, 444, 458, 458, 459, 459, 506, 506, 636, 636, 699, 699, 703, 703, 705, 705, 710, 710, 728, 728, 734, 734, 749, 749, 797, 797], "q = (1/2, 0, 0)": [48, 49, 51, 55, 62, 64, 65, 66, 70, 72, 73, 76, 80, 83, 87, 87, 93, 94, 97, 99, 103, 106, 107, 109, 120, 127, 136, 138, 139, 144, 145, 148, 149, 153, 157, 157, 159, 163, 165, 166, 168, 176, 179, 180, 181, 189, 194, 206, 218, 223, 226, 226, 231, 232, 236, 243, 254, 257, 264, 268, 278, 282, 283, 286, 293, 296, 306, 311, 311, 311, 324, 343, 348, 351, 359, 359, 418, 421, 428, 433, 433, 440, 442, 443, 445, 453, 460, 461, 506, 506, 591, 603, 691, 692, 703, 703, 703, 704, 708, 710, 721, 726, 731, 739, 767, 781, 793, 813], "q = (1/2, 0, 1/2)": [49, 49, 58, 58, 60, 60, 67, 67, 70, 70, 80, 80, 83, 83, 87, 87, 92, 92, 94, 94, 100, 100, 106, 106, 121, 121, 140, 140, 142, 142, 147, 147, 148, 148, 156, 156, 164, 164, 166, 166, 175, 175, 177, 177, 189, 189, 200, 200, 220, 220, 228, 228, 234, 234, 238, 238, 252, 252, 266, 266, 276, 276, 286, 286, 302, 302, 307, 307, 316, 316, 328, 328, 348, 348, 362, 362, 418, 418, 431, 431, 439, 439, 441, 441, 450, 450, 462, 462, 506, 506, 591, 591, 692, 692, 703, 703, 703, 703, 709, 709, 722, 722, 738, 738, 774, 774, 803, 803], "q = (0, 1/2, 0)": [56, 56, 58, 58, 65, 65, 72, 72, 73, 73, 77, 77, 83, 83, 90, 90, 95, 95, 104, 104, 111, 111, 113, 113, 126, 126, 145, 145, 146, 146, 147, 147, 158, 158, 171, 171, 180, 180, 186, 186, 188, 188, 198, 198, 204, 204, 209, 209, 214, 214, 216, 216, 224, 224, 230, 230, 238, 238, 256, 256, 272, 272, 273, 273, 282, 282, 299, 299, 309, 309, 332, 332, 349, 349, 358, 358, 418, 418, 427, 427, 433, 433, 439, 439, 465, 465, 481, 481, 554, 554, 558, 558, 695, 695, 706, 706, 716, 716, 719, 719, 736, 736, 740, 740, 758, 758, 775, 775], "q = (0, 1/2, 1/2)": [57, 57, 58, 58, 68, 68, 72, 72, 76, 76, 76, 76, 81, 81, 87, 87, 94, 94, 107, 107, 114, 114, 115, 115, 133, 133, 133, 133, 147, 147, 150, 150, 154, 154, 165, 165, 178, 178, 186, 186, 191, 191, 197, 197, 205, 205, 211, 211, 216, 216, 218, 218, 220, 220, 230, 230, 243, 243, 252, 252, 274, 274, 276, 276, 279, 279, 291, 291, 325, 325, 332, 332, 341, 341, 353, 353, 421, 421, 431, 431, 432, 432, 436, 436, 469, 469, 478, 478, 556, 556, 556, 556, 697, 697, 703, 703, 717, 717, 718, 718, 737, 737, 738, 738, 763, 763, 770, 770], "q = (1/2, 1/2, 0)": [59, 59, 66, 66, 70, 70, 75, 75, 81, 81, 81, 81, 85, 85, 90, 90, 92, 92, 99, 99, 105, 105, 109, 109, 140, 140, 143, 143, 149, 149, 161, 161, 170, 170, 175, 175, 183, 183, 189, 189, 192, 192, 195, 195, 199, 199, 206, 206, 215, 215, 218, 218, 232, 232, 242, 242, 248, 248, 252, 252, 263, 263, 273, 273, 300, 300, 304, 304, 318, 318, 327, 327, 348, 348, 358, 358, 411, 411, 418, 418, 432, 432, 442, 442, 466, 466, 469, 469, 554, 554, 555, 555, 691, 691, 694, 694, 715, 715, 719, 719, 727, 727, 731, 731, 783, 783, 787, 787], "q = (1/2, 1/2, 1/2)": [60, 60, 62, 62, 73, 73, 75, 75, 80, 80, 81, 81, 89, 89, 90, 90, 94, 94, 95, 95, 105, 105, 107, 107, 144, 144, 146, 146, 151, 151, 155, 155, 169, 169, 172, 172, 180, 180, 182, 182, 192, 192, 195, 195, 203, 203, 209, 209, 218, 218, 220, 220, 237, 237, 238, 238, 248, 248, 249, 249, 264, 264, 272, 272, 299, 299, 300, 300, 320, 320, 328, 328, 355, 355, 356, 356, 413, 413, 418, 418, 433, 433, 433, 433, 468, 468, 470, 470, 554, 554, 554, 554, 692, 692, 694, 694, 717, 717, 718, 718, 728, 728, 729, 729, 785, 785, 786, 786]}, "dispersion_cm-1": {"(ζ, 0, 0)": {"ζ = 0": [0, 0, 0, 44, 55, 58, 64, 65, 67, 72, 74, 78, 78, 80, 82, 83, 84, 87, "…", 742, 753, 760, 789, 809], "ζ = 1/4*": [31, 35, 54, 55, 61, 63, 65, 66, 69, 70, 74, 78, 80, 80, 81, "…", 742, 761, 764, 792, 811], "ζ = 1/2": [48, 49, 51, 55, 62, 64, 65, 66, 70, 72, 73, 76, 80, 83, 87, 87, "…", 739, 767, 781, 793, 813]}, "(0, ζ, 0)": {"ζ = 0": [0, 0, 0, 44, 55, 58, 64, 65, 67, 72, 74, 78, 78, 80, 82, 82, 84, 87, "…", 742, 753, 767, 771, 789], "ζ = 1/4*": [37, 44, 51, 58, 59, 67, 68, 70, 73, 74, 76, 77, 78, 80, 85, "…", 740, 756, 770, 771, 774], "ζ = 1/2": [56, 56, 58, 58, 65, 65, 72, 72, 73, 73, 77, 77, 83, 83, 90, 90, 95, 95, 104, 104, 111, 111, 113, 113, 127, 127, 145, 145, 146, 146, "…", 719, 719, 736, 736, 740, 740, 758, 758, 775, 775]}, "(0, 0, ζ)": {"ζ = 0": [0, 0, 0, 44, 55, 58, 64, 65, 67, 72, 74, 78, 78, 80, 82, 82, 84, 87, "…", 738, 742, 753, 789, 803], "ζ = 1/4*": [18, 23, 36, 49, 50, 54, 64, 66, 68, 71, 72, 78, 78, 79, 80, "…", 736, 745, 752, 792, 801], "ζ = 1/2": [36, 36, 42, 42, 57, 57, 68, 68, 69, 69, 70, 70, 80, 80, 83, 83, 84, 84, 94, 94, 99, 99, 115, 115, 124, 124, 133, 133, 138, 138, "…", 710, 710, 728, 728, 734, 734, 749, 749, 797, 797]}}, "density_of_states": {"bin_width_cm-1": 50, "percent_of_modes": [1, 17, 10, 14, 11, 8, 7, 2, 7, 4, 2, 2, 0, 2, 9, 3, 0]}, "mean_frequency_cm-1": 305, "mean_frequency_by_element_cm-1": {"Ba": 99, "Y": 199, "Al": 482, "O": 374}, "debye_temperature_of_the_mean_frequency_K": 585, "widest_gap_cm-1": 43, "branch_groups": [{"branches": 76, "range_cm-1": [0, 395], "kinetic_energy_percent": {"O": 48, "Ba": 31, "Y": 15}}, {"branches": 12, "range_cm-1": [407, 484], "kinetic_energy_percent": {"O": 68, "Al": 29}}, {"branches": 4, "range_cm-1": [506, 647], "kinetic_energy_percent": {"O": 90}}, {"branches": 16, "range_cm-1": [690, 813], "kinetic_energy_percent": {"O": 72, "Al": 28}}], "zero_point_energy_meV_per_atom": 56.8, "vibrational_free_energy_meV_per_atom": {"50 K": 56, "100 K": 54, "200 K": 40, "298 K": 19, "600 K": -86, "1000 K": -280}, "vibrational_entropy_J_per_K_mol_atoms": {"50 K": 2.5, "100 K": 7.8, "200 K": 17.5, "298 K": 24.9, "600 K": 40.4, "1000 K": 52.6}, "isochoric_heat_capacity_J_per_K_mol_atoms": {"50 K": 4.9, "100 K": 10.7, "200 K": 17.1, "298 K": 20.2, "600 K": 23.4, "1000 K": 24.4}, "isochoric_specific_heat_at_298_K_J_per_g_K": 0.386, "mean_on_site_force_constant_N_per_m": {"Ba": 100, "Y": 251, "Al": 444, "O": 173}, "rms_displacement_along_one_axis_at_298_K_Å": {"Ba": 0.092, "Y": 0.069, "Al": 0.067, "O": 0.102}, "rms_displacement_along_one_axis_at_0_K_Å": {"Ba": 0.038, "Y": 0.035, "Al": 0.043, "O": 0.063}, "rms_displacement_by_axis_at_298_K_Å": {"Ba": {"a": 0.085, "b": 0.099, "c": 0.093}, "Y": {"a": 0.081, "b": 0.062, "c": 0.069}, "Al": {"a": 0.067, "b": 0.067, "c": 0.069}, "O": {"a": 0.099, "b": 0.107, "c": 0.103}}}, "structure": {"cell": {"a": 7.654, "b": 6.026, "c": 14.532, "beta": 120.25}, "sites": [["Ba", "4e", 0.1195, 0.2461, 0.1231], ["Ba", "4e", 0.3658, 0.7443, 0.3496], ["Y", "4e", 0.1397, 0.2494, 0.874], ["Al", "4e", 0.3365, 0.74, 0.082], ["O", "4e", 0.0185, 0.534, 0.7669], ["O", "4e", 0.172, 0.739, 0.6341], ["O", "4e", 0.2595, 0.5442, 0.4858], ["O", "4e", 0.2823, 0.0202, 0.516], ["O", "4e", 0.4008, 0.2398, 0.8292]], "relaxed_in": "r²SCAN", "starting_structure": "a guess, made by putting other elements into another crystal's structure, and relaxing or resizing it with learned potentials"}, "ground_state": {"method": "r²SCAN", "program": "dft", "energy_above_hull_meV_per_atom": 0, "magnetic_order": "none"}, "notes_on_the_results": {"notes": ["The zone's boundary is listed only where a wave doubles the cell. The softest mode there has 67% of its kinetic energy on Ba, 15% on O and 13% on Y, and moves the atoms mostly along a."]}, "run_times": {"this_property": ["r²SCAN single point, 248 runs: from 11 s (36 atoms, 32 k-points) to 2.3 min (72 atoms, 16 k-points) on 16 vCPUs, summing to 3.1 h.", "r²SCAN DFPT permittivity and Born charges with their ground state (36 atoms, 18 k-points, further k-points of its own for the field's response): 40 s on 16 vCPUs (AMD EPYC).", "phonopy, phonon spectrum and thermal properties from given force constants (36 atoms): 8 s on 4 vCPUs (AMD EPYC).", "phonopy, phonon density of states from given force constants (36 atoms): 3 s on 4 vCPUs (AMD EPYC).", "phonopy, phonon dispersion from given force constants (36 atoms): 2 s on 4 vCPUs (AMD EPYC).", "Together these used 50 vCPU-hours."]}}